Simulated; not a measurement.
{"material": "Fddd RuGa₂(001) on R3m InSe(0001)", "family": "junctions of semiconductors and insulators", "design": {"substrate": "InSe R3m", "film": "RuGa2", "fit": 1}, "method": "One abrupt interface between two stoichiometric slabs in vacuum, at 0 K, with the film strained to the substrate. Indices are on the axes of each space group's standard setting. Each crystal was relaxed beforehand in r²SCAN+rVV10 in VASP. The learned potential PET-MAD ranked its faces and endings, and with D3 chose the arrangement, and but for magnetic metals and some other magnets set the film's thinning and inner displacements and each slab's far face, which DFT holds as they are. r²SCAN+rVV10 in our DFT code (PAW, 480 eV, dipole correction) relaxed up to 6 Å on each side of the interface, and the same atoms of each slab alone, for up to three pairs of endings. The values are those of the pair with the highest work of separation less the cost of its two cuts, which is the potential's less what the bare slabs gain in DFT. Band edges are those of the unstrained bulk crystals in HSE06, plus any spin–orbit shift from r²SCAN in VASP, lined up by the atoms' potentials in each slab's middle, and followed to the interface along any field there.", "check_against_measurements": {"summary": "The valence offsets were compared with published measurements on 103 pairs, whatever face was measured, and the conduction offsets on 40, many of them derived from measured gaps. They were 0.91 and 0.93 eV off (root mean square). Half of the valence offsets were within 0.38 eV, but 19 missed by over 1 eV, and the worst by 3.9 eV. Sorted afterwards, those with a face that is said to be made neutral by a partly filled plane, or with a warning of a field, did no better than predicting no change, and those with a gap of over 6 eV were about 1.2 eV off. The work and the dipole are unchecked. About a fifth of the library was added after this comparison: most of its magnets, ordered alloys and semimetals, every crystal of over 24 atoms, and those with Pr, Nd or a noble gas.", "properties": {"valence offset": {"bar": "missed, with a mean error in a change of 0.92 eV, against a bar of 0.35 and 1.76 for predicting no change", "least_change_taken_as_resolved": "0.95 eV"}, "conduction offset": {"bar": "missed, with a mean error in a change of 0.70 eV, against a bar of 0.35 and 1.42 for predicting no change", "least_change_taken_as_resolved": "0.95 eV"}}}, "known_limit": "Our DFT code often warns that a k-mesh, which is shifted off Γ, lacks the crystal's symmetry. For 107 bulk crystals with that warning, the HSE06 gaps were within 0.1 eV of VASP's. Its effect on the slabs is untested.", "warnings": ["Nothing tests how far the two crystals would react in time, or whether this interface could be grown. Other faces, endings or oxygen contents can give very different values."], "caution": "Some of these results are doubtful; see the notes after them.", "substrate": {"formula": "InSe", "space_group": "R3m", "lattice_lengths_A": [4.022, 4.022, 25.297], "face": "(0001)", "cells_in_the_ending": 1, "outer_planes_before_relaxing": "Se, In at 1.3 Å", "on_the_relaxed_bare_face": "each element's outermost atom lies at a depth of 0.0 Å for Se and 1.3 Å for In", "hse06_gap_eV": 1.12, "r2scan_rvv10_gap_without_spin_orbit_coupling_eV": 0.8, "spin_orbit_coupling_included": true, "bare_ionisation_energy_eV": 5.68, "bare_electron_affinity_eV": 4.55}, "film": {"formula": "RuGa2", "space_group": "Fddd", "lattice_lengths_A": [4.714, 8.158, 8.668], "face": "(001)", "cells_in_the_ending": 1, "outer_planes_before_relaxing": "RuGa₂, RuGa₂ at 2.2 Å", "on_the_relaxed_bare_face": "each element's outermost atom lies at a depth of 0.0 Å for Ga and 0.2 Å for Ru", "note": "The lattice lengths are the unstrained crystal's, and the bare levels the strained film's.", "hse06_gap_eV": 0.59, "r2scan_rvv10_gap_without_spin_orbit_coupling_eV": 0.28, "spin_orbit_coupling_included": true, "bare_ionisation_energy_eV": 4.34, "bare_electron_affinity_eV": 3.75}, "fit": "3 cells of RuGa₂(001) on 4 of InSe(0001), with [310] along [1-210], in 56.0 Å² and 147 atoms; the film is strained by −1.4% and −1.5% in the plane and +1.2% along its normal", "values": {"valence_offset_eV": 1.18, "conduction_offset_eV": 0.64, "work_of_separation_J_per_m2": 0.62, "shortest_distance_across_A": 2.57, "interface_dipole_eV": -0.17, "alignment": "a broken gap (type III), with the lower conduction edge in InSe and the higher valence edge in RuGa₂"}, "standard_errors": {"valence_offset_eV": 0.2, "conduction_offset_eV": 0.2, "interface_dipole_eV": 0.2}, "definitions": {"valence_offset_eV": "The film's valence edge less the substrate's.", "conduction_offset_eV": "The film's conduction edge less the substrate's.", "work_of_separation_J_per_m2": "The energy to part the interface into two relaxed slabs, with the film still strained.", "shortest_distance_across_A": "The shortest distance between an atom of the substrate and one of the film.", "interface_dipole_eV": "How far joining raises the film's levels against the substrate's, from where a common vacuum level puts them.", "standard_errors": "Rough allowances for tied endings, a field in a slab, charge in r²SCAN's bands or a semimetal's gap on the k-mesh. They aren't statistical, and leave out the method's own error."}, "search": ["the learned potential PET-MAD, with D3's dispersion, relaxed 32 placings, and has a work of separation of 0.76 J/m² for this one", "InSe ends, before relaxing and in one cell of its face, in Se, In at 1.3 Å", "RuGa₂ ends, before relaxing and in one cell of its face, in RuGa₂, RuGa₂ at 2.2 Å"], "other_endings": [], "bonding": "shortest distance across 2.57 Å (Ru–Se, the film's atom first); contacts within 1.17 times their covalent radii and 0.7 Å of both atoms' shortest: Ru–Se 5.4 per nm² at 2.57–2.61 Å, Ga–Se 1.8 per nm² at 2.64 Å", "structure": {"cell_A": [[8.044, 0.0, 0.0], [-4.022, 6.966, 0.0], [0.0, 0.0, 60.48]], "symbols": "Se In In Se Se In In Se Se In In Se Se In In Se Se In In Se Se In In Se Se In In Se Se In In Se Se In In Se Se In In Se Se In In Se Se In In Se Ru Ga Ga Ru Ga Ga Ru Ga Ga Ru Ga Ga Ru Ga Ga Ru Ga Ga Ru Ga Ga Ru Ga Ga Ru Ga Ga Ru Ga Ga Ru Ga Ga Ru Ga Ga Ru Ga Ga Ru Ga Ga Ru Ga Ga Ru Ga Ga Ru Ga Ga Ru Ga Ga Ru Ga Ga Ru Ga Ga Ru Ga Ga Ru Ga Ga Ru Ga Ga Ru Ga Ga Ru Ga Ga Ru Ga Ga Ru Ga Ga Ru Ga Ga Ru Ga Ga Ru Ga Ga Ru Ga Ga Ru Ga Ga Ru Ga Ga", "substrate_atoms": 48, "positions_from_the_learned_potential_A": [[2.02, 3.49, 6.82], [0.0, 2.33, 8.1], [-0.0, 2.32, 10.89], [4.02, 0.0, 12.16], [-0.0, 2.32, 15.27], [2.01, 1.16, 16.54], [2.01, 1.16, 19.33], [0.0, 2.32, 20.6], [2.01, 1.16, 23.7], [4.0, 6.96, 24.95], [-2.0, 3.47, 27.82], [2.06, 1.08, 28.66], [4.03, 0.01, 6.82], [-2.01, 5.81, 8.1], [-2.01, 5.81, 10.89], [2.01, 3.48, 12.16], [-2.01, 5.81, 15.27], [0.0, 4.64, 16.54], [0.0, 4.64, 19.33], [-2.01, 5.81, 20.6], [-0.0, 4.64, 23.7], [-2.01, 3.48, 24.97], [7.78, 0.19, 27.75], [0.23, 4.19, 29.19], [-2.01, 3.49, 6.82], [4.03, 2.33, 8.1], [4.02, 2.32, 10.89], [8.04, 0.0, 12.16], [4.02, 2.32, 15.27], [6.03, 1.16, 16.54], [6.03, 1.16, 19.33], [4.02, 2.32, 20.6], [6.03, 1.16, 23.7], [0.01, 6.95, 24.95], [2.38, 3.54, 27.74], [5.63, 1.17, 29.21], [0.0, 0.01, 6.82], [2.02, 5.81, 8.1], [2.01, 5.81, 10.89], [6.03, 3.48, 12.16], [2.01, 5.81, 15.27], [4.02, 4.64, 16.54], [4.02, 4.64, 19.33], [2.01, 5.81, 20.6], [4.02, 4.64, 23.7], [2.01, 3.5, 24.96], [0.03, 6.55, 27.74], [4.26, 4.98, 29.21], [-1.32, 4.6, 53.41], [4.01, 4.6, 53.66], [5.42, 2.27, 53.65], [-1.32, 6.92, 51.26], [5.37, 4.61, 51.35], [4.06, 2.26, 51.35], [4.72, 5.76, 49.1], [6.05, 3.43, 49.14], [3.39, 3.44, 49.14], [4.72, 3.44, 46.95], [3.39, 1.13, 46.95], [-1.99, 5.74, 46.95], [-1.31, 4.6, 44.76], [4.04, 4.58, 44.75], [5.4, 2.29, 44.76], [-1.31, 6.92, 42.56], [-2.65, 4.61, 42.56], [4.04, 2.26, 42.56], [4.72, 5.76, 40.37], [6.05, 3.42, 40.37], [3.39, 3.45, 40.37], [4.72, 3.44, 38.17], [3.39, 1.13, 38.18], [-1.99, 5.74, 38.18], [-1.31, 4.6, 36.02], [4.03, 4.58, 36.0], [5.4, 2.29, 36.0], [-1.32, 6.93, 33.83], [-2.66, 4.62, 33.84], [4.04, 2.26, 33.81], [4.7, 5.69, 31.64], [6.04, 3.43, 31.67], [3.29, 3.37, 31.59], [2.7, 6.92, 53.41], [-0.01, 6.92, 53.66], [1.4, 4.59, 53.65], [6.73, 2.27, 51.26], [1.35, 6.94, 51.35], [0.04, 4.58, 51.35], [4.72, 1.11, 49.1], [2.02, 5.75, 49.14], [-0.63, 5.77, 49.14], [0.7, 5.76, 46.95], [-0.64, 3.45, 46.95], [6.05, 1.1, 46.95], [2.71, 6.92, 44.76], [0.02, 6.91, 44.75], [1.38, 4.61, 44.76], [6.73, 2.28, 42.56], [1.38, 6.93, 42.56], [0.02, 4.58, 42.56], [4.72, 1.11, 40.37], [2.03, 5.74, 40.37], [-0.63, 5.77, 40.37], [0.7, 5.76, 38.17], [-0.64, 3.45, 38.18], [6.05, 1.1, 38.18], [2.71, 6.92, 36.02], [0.01, 6.91, 36.0], [1.36, 4.61, 35.99], [-1.3, 2.28, 33.85], [1.37, 6.95, 33.83], [0.0, 4.61, 33.81], [4.78, 1.11, 31.64], [2.05, 5.77, 31.65], [-0.69, 5.83, 31.57], [2.7, 2.27, 53.41], [-0.01, 2.27, 53.66], [-2.62, 6.92, 53.65], [2.7, 4.6, 51.26], [1.35, 2.29, 51.35], [-3.98, 6.9, 51.35], [0.7, 3.44, 49.1], [2.02, 1.11, 49.14], [-0.63, 1.12, 49.14], [0.7, 1.12, 46.95], [3.39, 5.77, 46.95], [2.03, 3.42, 46.95], [2.71, 2.27, 44.76], [0.02, 2.26, 44.75], [-2.65, 6.93, 44.76], [2.71, 4.6, 42.56], [1.38, 2.29, 42.56], [4.04, 6.9, 42.56], [0.7, 3.44, 40.37], [2.03, 1.1, 40.37], [-0.63, 1.13, 40.37], [0.7, 1.12, 38.17], [3.39, 5.77, 38.18], [2.03, 3.42, 38.18], [2.71, 2.27, 36.01], [0.04, 2.27, 35.98], [-2.66, 6.94, 35.99], [2.7, 4.58, 33.84], [1.39, 2.26, 33.73], [4.03, 6.9, 33.81], [0.64, 3.52, 31.63], [2.07, 1.07, 31.29], [-0.54, 1.16, 31.59]], "relaxed_positions_A": [[2.02, 3.49, 6.82], [0.0, 2.33, 8.1], [0.0, 2.32, 10.89], [4.02, 0.0, 12.16], [0.0, 2.32, 15.27], [2.01, 1.16, 16.54], [2.01, 1.16, 19.33], [0.0, 2.32, 20.6], [2.01, 1.16, 23.7], [4.01, 6.97, 24.96], [-2.0, 3.44, 27.82], [2.1, 1.04, 28.66], [4.03, 0.01, 6.82], [-2.01, 5.81, 8.1], [-2.01, 5.81, 10.89], [2.01, 3.48, 12.16], [-2.01, 5.81, 15.27], [0.0, 4.64, 16.54], [0.0, 4.64, 19.33], [-2.01, 5.81, 20.6], [0.0, 4.64, 23.7], [-2.02, 3.49, 24.98], [7.82, 0.17, 27.76], [0.23, 4.17, 29.18], [-2.01, 3.49, 6.82], [4.03, 2.33, 8.1], [4.02, 2.32, 10.89], [8.04, 0.0, 12.16], [4.02, 2.32, 15.27], [6.03, 1.16, 16.54], [6.03, 1.16, 19.33], [4.02, 2.32, 20.6], [6.03, 1.16, 23.7], [-0.0, 6.96, 24.96], [2.39, 3.51, 27.74], [5.67, 1.17, 29.23], [0.0, 0.01, 6.82], [2.02, 5.81, 8.1], [2.01, 5.81, 10.89], [6.03, 3.48, 12.16], [2.01, 5.81, 15.27], [4.02, 4.64, 16.54], [4.02, 4.64, 19.33], [2.01, 5.81, 20.6], [4.02, 4.64, 23.7], [2.01, 3.5, 24.96], [0.11, 6.54, 27.75], [4.27, 4.95, 29.2], [-1.31, 4.6, 53.44], [4.02, 4.59, 53.68], [5.43, 2.27, 53.68], [-1.31, 6.92, 51.29], [5.38, 4.61, 51.38], [4.07, 2.26, 51.38], [4.73, 5.76, 49.13], [6.05, 3.43, 49.17], [3.4, 3.44, 49.17], [4.73, 3.44, 46.98], [3.39, 1.13, 46.98], [-1.99, 5.74, 46.98], [-1.31, 4.6, 44.79], [4.05, 4.58, 44.78], [5.41, 2.29, 44.79], [-1.31, 6.92, 42.59], [-2.64, 4.61, 42.59], [4.05, 2.26, 42.59], [4.73, 5.76, 40.4], [6.06, 3.42, 40.4], [3.39, 3.45, 40.4], [4.73, 3.44, 38.2], [3.39, 1.13, 38.2], [-1.99, 5.74, 38.21], [-1.3, 4.6, 36.02], [4.04, 4.58, 36.03], [5.41, 2.29, 36.02], [-1.32, 6.94, 33.82], [-2.65, 4.61, 33.86], [4.06, 2.27, 33.83], [4.7, 5.69, 31.66], [6.06, 3.44, 31.69], [3.29, 3.36, 31.6], [2.71, 6.92, 53.44], [-0.01, 6.92, 53.68], [1.41, 4.59, 53.68], [6.73, 2.27, 51.29], [1.36, 6.93, 51.38], [0.05, 4.58, 51.38], [4.73, 1.11, 49.13], [2.03, 5.75, 49.17], [-0.62, 5.77, 49.17], [0.7, 5.76, 46.98], [-0.63, 3.45, 46.98], [6.06, 1.1, 46.98], [2.72, 6.92, 44.79], [0.02, 6.91, 44.78], [1.38, 4.61, 44.79], [6.74, 2.28, 42.59], [1.38, 6.93, 42.59], [0.02, 4.58, 42.59], [4.73, 1.11, 40.4], [2.03, 5.74, 40.4], [-0.63, 5.77, 40.4], [0.7, 5.76, 38.2], [-0.63, 3.45, 38.2], [6.06, 1.1, 38.21], [2.72, 6.92, 36.02], [0.02, 6.91, 36.02], [1.38, 4.61, 36.02], [-1.29, 2.27, 33.84], [1.38, 6.94, 33.85], [0.02, 4.6, 33.82], [4.79, 1.11, 31.66], [2.07, 5.78, 31.67], [-0.69, 5.83, 31.6], [2.71, 2.27, 53.44], [-0.01, 2.27, 53.68], [-2.61, 6.92, 53.68], [2.71, 4.59, 51.29], [1.36, 2.29, 51.38], [-3.98, 6.9, 51.38], [0.7, 3.44, 49.13], [2.03, 1.11, 49.17], [-0.62, 1.12, 49.17], [0.7, 1.11, 46.98], [3.39, 5.77, 46.98], [2.04, 3.42, 46.98], [2.72, 2.27, 44.79], [0.02, 2.26, 44.78], [-2.64, 6.93, 44.79], [2.71, 4.6, 42.59], [1.38, 2.29, 42.59], [4.05, 6.9, 42.59], [0.7, 3.43, 40.4], [2.03, 1.1, 40.4], [-0.63, 1.13, 40.4], [0.7, 1.11, 38.2], [3.39, 5.77, 38.2], [2.04, 3.42, 38.21], [2.71, 2.27, 36.02], [0.05, 2.27, 36.01], [-2.64, 6.93, 36.02], [2.71, 4.58, 33.84], [1.4, 2.26, 33.75], [4.04, 6.9, 33.83], [0.66, 3.53, 31.63], [2.1, 1.09, 31.3], [-0.51, 1.15, 31.61]], "largest_force_eV_per_A": 0.02}, "notes_on_the_results": {"warnings": ["The slab of RuGa₂ carries a field, by which its levels are put 0.16 eV lower at the interface than in its middle. The values are less sure for that.", "Alone, the slab of RuGa₂ has states deep in its gap, as a face that isn't fully reconstructed does. Its bare levels, the dipole and the work may therefore be far from a real surface's, and so may the line-up where the crystals hardly bond.", "In r²SCAN's narrower gaps the two crystals' bands overlap, so charge that passes between them may make the offsets too small."]}, "run_times": ["structure search with the learned potential PET-MAD and D3 (147 atoms): 245 s on 16 vCPUs (AMD EPYC).", "r²SCAN+rVV10 potentials and edges of a bulk crystal in our DFT code, 2 runs (4 to 6 atoms): 5 to 8 s each on 16 vCPUs (AMD EPYC, Intel Xeon).", "HSE06 band edges of a bulk crystal in our DFT code, 2 runs (4 to 6 atoms): 13 to 21 s each on 16 vCPUs (AMD EPYC).", "r²SCAN+rVV10 relaxation of a slab in our DFT code, 3 runs (48 to 147 atoms): 45 to 618 s each on 16 vCPUs (Intel Xeon).", "r²SCAN+rVV10 single point of a slab in our DFT code (147 atoms): 449 s on 60 vCPUs (Intel Xeon).", "r²SCAN+rVV10 single point of a slab in our DFT code, 2 runs (48 to 99 atoms): 109 to 319 s each on 16 vCPUs (Intel Xeon)."]}